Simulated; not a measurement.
{"material": "I-43d Sc₄C₃(100) on P-42₁m BaS₃(001)", "family": "junctions of semiconductors and insulators", "design": {"substrate": "BaS3", "film": "Sc4C3", "fit": 1}, "method": "One abrupt interface between two stoichiometric slabs in vacuum, at 0 K, with the film strained to the substrate. Indices are on the axes of each space group's standard setting. Each crystal was relaxed beforehand in r²SCAN+rVV10 in VASP. The learned potential PET-MAD ranked its faces and endings, and with D3 chose the arrangement, and but for magnetic metals and some other magnets set the film's thinning and inner displacements and each slab's far face, which DFT holds as they are. r²SCAN+rVV10 in our DFT code (PAW, 480 eV, dipole correction) relaxed up to 6 Å on each side of the interface, and the same atoms of each slab alone, for up to three pairs of endings. The values are those of the pair with the highest work of separation less the cost of its two cuts, which is the potential's less what the bare slabs gain in DFT. That pair's bare film is then compared, by its shape, with a table, made once beforehand, of the substrates that this library's calculations relaxed for the same cut of its face. Here the most like of them lies clearly above the lowest in a cell that tiles this one, of those with no more paired anions. So the film is also started from that lowest slab, strained to fit, and relaxed and run in the same way as the search's. It ends 0.22 J/m² lower, so the work of separation, the film's bare levels and the dipole are that film's. The field that carries the film's band edges to the interface in the joined cell is still fitted with the search's own film. Band edges are those of the unstrained bulk crystals in HSE06, plus any spin–orbit shift, lined up by the atoms' potentials in each slab's middle, and followed to the interface along any field there. The spin–orbit shifts of BaS₃ are from r²SCAN in VASP.", "check_against_measurements": {"summary": "The valence offsets were compared with published measurements on 103 pairs, whatever face was measured, and the conduction offsets on 40, many of them derived from measured gaps. They were 0.91 and 0.93 eV off (root mean square). Half of the valence offsets were within 0.38 eV, but 19 missed by over 1 eV, and the worst by 3.9 eV. Sorted afterwards, those with a face that is said to be made neutral by a partly filled plane, or with a warning of a field, did no better than predicting no change, and those with a gap of over 6 eV were about 1.2 eV off. The work and the dipole are unchecked. About a fifth of the library was added after this comparison: most of its magnets, ordered alloys and semimetals, every crystal of over 24 atoms, and those with Pr, Nd or a noble gas.", "properties": {"valence offset": {"bar": "missed, with a mean error in a change of 0.92 eV, against a bar of 0.35 and 1.76 for predicting no change", "least_change_taken_as_resolved": "0.95 eV"}, "conduction offset": {"bar": "missed, with a mean error in a change of 0.70 eV, against a bar of 0.35 and 1.42 for predicting no change", "least_change_taken_as_resolved": "0.95 eV"}}}, "warnings": ["Nothing tests how far the two crystals would react in time, or whether this interface could be grown. Other faces, endings or oxygen contents can give very different values."], "caution": "Some of these results are doubtful; see the notes after them.", "substrate": {"formula": "BaS3", "space_group": "P-42_1m", "lattice_lengths_A": [6.869, 6.869, 4.164], "face": "(001)", "cells_in_the_ending": 1, "outer_planes_before_relaxing": "S₂, S at 1.1 Å, Ba₂ at 2.0 Å, S at 2.9 Å (the cut goes through a plane of S₄, and leaves it partly filled, with S₂)", "on_the_relaxed_bare_face": "each element's outermost atom lies at a depth of 0.0 Å for S and 1.8 Å for Ba", "hse06_gap_eV": 2.45, "r2scan_rvv10_gap_without_spin_orbit_coupling_eV": 1.77, "spin_orbit_coupling_included": true, "bare_ionisation_energy_eV": 6.48, "bare_electron_affinity_eV": 4.03}, "film": {"formula": "Sc4C3", "space_group": "I-43d", "lattice_lengths_A": [7.194, 7.194, 7.194], "face": "(100)", "cells_in_the_ending": 1, "outer_planes_before_relaxing": "C, Sc₂ at 0.4 Å, C at 0.9 Å, Sc₂ at 1.4 Å (the cut goes through a plane of C₂, and leaves it partly filled, with C)", "on_the_relaxed_bare_face": "each element's outermost atom lies at a depth of 0.0 Å for Sc and 0.9 Å for C", "note": "The lattice lengths are the unstrained crystal's, and the bare levels the strained film's.", "hse06_gap_eV": 0.97, "r2scan_rvv10_gap_without_spin_orbit_coupling_eV": 0.53, "spin_orbit_coupling_included": false, "bare_ionisation_energy_eV": 3.09, "bare_electron_affinity_eV": 2.12}, "fit": "1 cell of Sc₄C₃(100) on 1 of BaS₃(001), in 47.2 Å² and 131 atoms; the film is strained by −4.5% and −4.5% in the plane and +1.9% along its normal", "values": {"valence_offset_eV": 2.12, "conduction_offset_eV": 0.63, "work_of_separation_J_per_m2": null, "shortest_distance_across_A": 1.71, "interface_dipole_eV": -1.27, "alignment": "staggered (type II), with the lower conduction edge in BaS₃ and the higher valence edge in Sc₄C₃"}, "standard_errors": {"valence_offset_eV": 0.2, "conduction_offset_eV": 0.2, "interface_dipole_eV": 0.2}, "definitions": {"valence_offset_eV": "The film's valence edge less the substrate's.", "conduction_offset_eV": "The film's conduction edge less the substrate's.", "work_of_separation_J_per_m2": "The energy to part the interface into two relaxed slabs, with the film still strained.", "shortest_distance_across_A": "The shortest distance between an atom of the substrate and one of the film.", "interface_dipole_eV": "How far joining raises the film's levels against the substrate's, from where a common vacuum level puts them.", "standard_errors": "Rough allowances for tied endings, a field in a slab, charge in r²SCAN's bands or a semimetal's gap on the k-mesh. They aren't statistical, and leave out the method's own error."}, "search": ["BaS₃ ends, before relaxing and in one cell of its face, in S₂, S at 1.1 Å, Ba₂ at 2.0 Å, S at 2.9 Å (the cut goes through a plane of S₄, and leaves it partly filled, with S₂)", "Sc₄C₃ ends, before relaxing and in one cell of its face, in C, Sc₂ at 0.4 Å, C at 0.9 Å, Sc₂ at 1.4 Å (the cut goes through a plane of C₂, and leaves it partly filled, with C)"], "other_endings": [], "bonding": "shortest distance across 1.71 Å (C–S, the film's atom first); contacts within 1.17 times their covalent radii and 0.7 Å of both atoms' shortest: C–S 2.1 per nm² at 1.71 Å, Sc–S 12.7 per nm² at 2.57–2.67 Å", "structure": {"cell_A": [[6.869, 0.0, 0.0], [0.0, 6.869, 0.0], [0.0, 0.0, 60.48]], "symbols": "S S S Ba Ba S S S S S S Ba Ba S S S S S S Ba Ba S S S S S S Ba Ba S S S S S S Ba Ba S S S C Sc Sc C Sc Sc C C Sc Sc C Sc Sc C C Sc Sc C Sc Sc C C Sc Sc C Sc Sc C C Sc Sc C Sc Sc C C Sc Sc C Sc Sc C C Sc Sc C Sc Sc C C Sc Sc C Sc Sc C C Sc Sc C Sc Sc C C Sc Sc C Sc Sc C C Sc Sc C Sc Sc C C Sc Sc C Sc Sc C C Sc Sc C Sc Sc C", "substrate_atoms": 40, "positions_from_the_learned_potential_A": [[1.2, 4.65, 7.6], [5.65, 2.23, 7.59], [6.86, 3.44, 8.77], [6.86, 0.01, 9.46], [3.43, 3.44, 9.46], [3.44, 0.0, 10.33], [2.2, 1.24, 11.43], [4.67, 5.63, 11.43], [1.24, 4.68, 11.69], [5.62, 2.19, 11.69], [6.87, 3.43, 12.81], [0.0, 0.0, 13.67], [3.43, 3.43, 13.67], [3.43, 0.0, 14.53], [2.2, 1.23, 15.65], [4.67, 5.64, 15.65], [1.23, 4.67, 15.84], [5.64, 2.2, 15.84], [0.0, 3.43, 16.97], [0.0, 0.0, 17.83], [3.43, 3.43, 17.83], [3.43, 0.0, 18.69], [2.2, 1.23, 19.82], [4.67, 5.64, 19.82], [1.23, 4.67, 20.01], [5.64, 2.2, 20.01], [0.0, 3.43, 21.13], [0.0, 0.0, 21.99], [3.43, 3.43, 21.99], [3.41, 0.02, 22.92], [2.2, 1.24, 24.09], [4.67, 5.65, 24.04], [1.25, 4.67, 24.09], [5.59, 2.18, 24.22], [6.86, 3.46, 25.22], [0.1, 6.74, 26.1], [3.47, 3.58, 26.2], [2.52, 5.97, 28.01], [1.11, 2.32, 27.82], [5.2, 3.91, 28.88], [4.22, 0.19, 52.09], [5.37, 5.52, 52.89], [2.11, 0.62, 52.67], [0.42, 6.21, 52.01], [0.32, 4.12, 51.29], [6.23, 1.36, 51.62], [5.0, 3.91, 51.25], [1.56, 2.19, 51.25], [3.02, 4.84, 51.0], [3.63, 1.8, 50.55], [3.24, 6.52, 49.68], [5.34, 6.12, 49.68], [1.15, 6.79, 49.61], [0.59, 4.68, 49.21], [5.99, 1.32, 49.36], [1.22, 2.61, 48.87], [5.36, 3.41, 48.87], [3.3, 2.96, 48.33], [3.6, 0.86, 47.76], [2.9, 5.07, 47.84], [1.49, 0.37, 47.36], [4.99, 5.65, 47.41], [6.31, 0.91, 47.04], [0.19, 5.09, 47.04], [6.68, 3.0, 46.5], [1.9, 2.63, 45.96], [4.6, 3.38, 45.96], [4.03, 1.28, 45.58], [2.46, 4.72, 45.58], [4.6, 6.06, 45.2], [1.9, 6.81, 45.2], [6.68, 6.44, 44.66], [0.19, 4.35, 44.13], [6.31, 1.66, 44.13], [4.97, 3.79, 43.75], [1.53, 2.22, 43.75], [2.87, 4.35, 43.37], [3.62, 1.65, 43.37], [3.25, 6.44, 42.84], [5.34, 6.06, 42.3], [1.16, 6.81, 42.3], [0.6, 4.72, 41.92], [5.9, 1.28, 41.92], [1.16, 2.63, 41.54], [5.34, 3.37, 41.54], [3.25, 3.0, 41.0], [3.62, 0.91, 40.47], [2.88, 5.09, 40.46], [1.53, 0.35, 40.09], [4.97, 5.65, 40.08], [6.31, 0.91, 39.71], [0.19, 5.09, 39.71], [6.68, 3.0, 39.17], [1.9, 2.63, 38.63], [4.6, 3.38, 38.63], [4.03, 1.28, 38.26], [2.46, 4.72, 38.25], [4.6, 6.06, 37.87], [1.9, 6.81, 37.87], [6.68, 6.44, 37.33], [0.19, 4.35, 36.8], [6.31, 1.66, 36.8], [4.97, 3.79, 36.42], [1.53, 2.22, 36.42], [2.87, 4.35, 36.04], [3.62, 1.65, 36.04], [3.25, 6.44, 35.51], [5.34, 6.06, 34.97], [1.16, 6.81, 34.97], [0.6, 4.73, 34.62], [5.88, 1.27, 34.65], [1.14, 2.64, 34.23], [5.35, 3.38, 34.2], [3.25, 3.01, 33.69], [3.63, 0.91, 33.13], [2.86, 5.13, 33.17], [1.54, 0.41, 32.81], [4.96, 5.65, 32.77], [6.29, 0.86, 32.42], [0.19, 5.13, 32.29], [6.57, 2.98, 32.07], [1.83, 2.68, 31.47], [4.53, 3.35, 31.36], [4.11, 1.25, 30.96], [2.33, 4.78, 31.08], [4.58, 6.01, 30.43], [1.95, 0.1, 30.42], [6.69, 6.47, 30.26], [0.87, 4.52, 29.29], [6.12, 1.62, 29.63], [1.41, 2.26, 29.49]], "relaxed_positions_A": [[1.2, 4.65, 7.6], [5.65, 2.23, 7.59], [6.86, 3.44, 8.77], [6.86, 0.01, 9.46], [3.43, 3.44, 9.46], [3.44, 0.0, 10.33], [2.2, 1.24, 11.43], [4.67, 5.63, 11.43], [1.24, 4.68, 11.69], [5.62, 2.19, 11.69], [6.87, 3.43, 12.81], [0.0, 0.0, 13.67], [3.43, 3.43, 13.67], [3.43, 0.0, 14.53], [2.2, 1.23, 15.65], [4.67, 5.64, 15.65], [1.23, 4.67, 15.84], [5.64, 2.2, 15.84], [0.0, 3.43, 16.97], [0.0, 0.0, 17.83], [3.43, 3.43, 17.83], [3.43, 0.0, 18.69], [2.2, 1.23, 19.82], [4.67, 5.64, 19.82], [1.23, 4.67, 20.01], [5.64, 2.2, 20.01], [0.0, 3.43, 21.13], [0.0, 0.0, 21.99], [3.43, 3.43, 21.99], [3.42, 0.01, 22.89], [2.21, 1.24, 24.04], [4.67, 5.65, 24.01], [1.26, 4.67, 24.07], [5.59, 2.19, 24.19], [6.88, 3.47, 25.2], [0.13, 6.76, 26.1], [3.47, 3.57, 26.26], [2.5, 5.98, 27.97], [1.09, 2.32, 27.79], [5.2, 3.92, 28.88], [4.22, 0.18, 52.12], [5.36, 5.51, 52.92], [2.1, 0.61, 52.7], [0.42, 6.2, 52.03], [0.32, 4.11, 51.32], [6.22, 1.35, 51.65], [5.0, 3.9, 51.28], [1.56, 2.18, 51.27], [3.02, 4.84, 51.03], [3.62, 1.79, 50.57], [3.23, 6.51, 49.71], [5.33, 6.11, 49.71], [1.14, 6.78, 49.64], [0.59, 4.67, 49.24], [5.98, 1.32, 49.39], [1.21, 2.6, 48.9], [5.36, 3.4, 48.9], [3.3, 2.95, 48.36], [3.6, 0.85, 47.78], [2.89, 5.06, 47.86], [1.49, 0.36, 47.39], [4.99, 5.64, 47.43], [6.3, 0.91, 47.06], [0.19, 5.08, 47.06], [6.68, 2.99, 46.53], [1.9, 2.62, 45.99], [4.59, 3.37, 45.99], [4.03, 1.28, 45.61], [2.46, 4.71, 45.61], [4.59, 6.06, 45.23], [1.9, 6.8, 45.23], [6.68, 6.43, 44.69], [0.18, 4.34, 44.16], [6.31, 1.65, 44.16], [4.96, 3.78, 43.78], [1.53, 2.21, 43.78], [2.87, 4.34, 43.4], [3.62, 1.64, 43.4], [3.25, 6.43, 42.86], [5.33, 6.05, 42.32], [1.16, 6.8, 42.32], [0.6, 4.71, 41.95], [5.89, 1.27, 41.94], [1.16, 2.62, 41.56], [5.33, 3.36, 41.56], [3.25, 2.99, 41.03], [3.62, 0.91, 40.49], [2.88, 5.08, 40.49], [1.53, 0.34, 40.11], [4.96, 5.64, 40.11], [6.3, 0.91, 39.73], [0.19, 5.08, 39.74], [6.68, 2.99, 39.2], [1.9, 2.62, 38.66], [4.59, 3.37, 38.66], [4.03, 1.28, 38.28], [2.46, 4.71, 38.28], [4.59, 6.06, 37.9], [1.9, 6.8, 37.9], [6.68, 6.43, 37.36], [0.18, 4.34, 36.83], [6.31, 1.65, 36.83], [4.96, 3.78, 36.45], [1.53, 2.21, 36.45], [2.87, 4.34, 36.07], [3.62, 1.64, 36.07], [3.25, 6.43, 35.53], [5.33, 6.05, 34.99], [1.16, 6.8, 34.99], [0.58, 4.72, 34.63], [5.89, 1.27, 34.65], [1.14, 2.63, 34.26], [5.34, 3.37, 34.21], [3.24, 3.01, 33.68], [3.63, 0.9, 33.14], [2.86, 5.13, 33.17], [1.55, 0.38, 32.82], [4.95, 5.67, 32.77], [6.3, 0.85, 32.43], [0.18, 5.11, 32.3], [6.57, 2.97, 32.03], [1.82, 2.65, 31.49], [4.52, 3.36, 31.36], [4.09, 1.24, 30.95], [2.34, 4.75, 31.07], [4.6, 6.01, 30.42], [1.96, 0.1, 30.39], [6.7, 6.48, 30.31], [0.87, 4.5, 29.31], [6.13, 1.65, 29.64], [1.41, 2.24, 29.47]], "largest_force_eV_per_A": 0.065}, "notes_on_the_results": {"warnings": ["BaS₃'s bare levels, and so the dipole, are those of its partly filled plane, and may be far from a real surface's. So may the line-up, where the crystals hardly bond.", "Alone, the slab of Sc₄C₃ carries a field, by which its bare levels were moved 0.37 eV.", "Alone, the slab of Sc₄C₃ has states deep in its gap, as a face that isn't fully reconstructed does. Its bare levels, the dipole and the work may therefore be far from a real surface's, and so may the line-up where the crystals hardly bond.", "In r²SCAN's narrower gaps the two crystals' bands overlap, so charge that passes between them may make the offsets too small.", "The joined cell has rearranged, moving an atom of S in BaS₃ by 1.9 Å, and another search could end elsewhere.", "The crystals have begun to react or mix, and the values include that. These atoms have lost at least half of their shortest bonds to their own crystal, and are bonded to the other: 2 S of BaS₃ (from S to Sc) and 1 S of BaS₃ (from S to C).", "Alone, the slab of Sc₄C₃ has rearranged, moving an atom of C by 2.1 Å. Its bare levels are that slab's, and the work is measured against it.", "The joined cell is the search's own, and wasn't started again from the lower bare film, so it may not be the lowest. A lower one would have a higher work, and could have another line-up and dipole.", "The comparison with measurements had each search's own bare slabs and joined cell, so it doesn't test a work that is found this way."], "why_null": "Values of work_of_separation_J_per_m2 that aren't known to be sound are left out."}, "run_times": ["structure search with the learned potential PET-MAD and D3 (131 atoms): 312 s on 16 vCPUs (AMD EPYC).", "r²SCAN+rVV10 potentials and edges of a bulk crystal in our DFT code, 2 runs (8 to 14 atoms): 10 to 11 s each on 16 vCPUs (Intel Xeon).", "HSE06 band edges of a bulk crystal in our DFT code, 2 runs (8 to 14 atoms): 14 to 15 s each on 16 vCPUs (AMD EPYC, Intel Xeon).", "r²SCAN+rVV10 relaxation of a slab in our DFT code, 3 runs (40 to 131 atoms): 32 to 788 s each on 16 vCPUs (Intel Xeon).", "r²SCAN+rVV10 single point of a slab in our DFT code, 3 runs (40 to 131 atoms): 40 to 418 s each on 16 vCPUs (Intel Xeon).", "r²SCAN+rVV10 relaxation of the film that starts from the table's slab in our DFT code (91 atoms): 197 s on 16 vCPUs (Intel Xeon).", "r²SCAN+rVV10 single point of the film that starts from the table's slab in our DFT code (91 atoms): 115 s on 16 vCPUs (Intel Xeon).", "HSE06 band edges of BaS₃, at listed points and over the zone, in our DFT code (8 atoms): 15 s on 16 vCPUs (AMD EPYC).", "HSE06 band edges of Sc₄C₃, at listed points and over the zone, in our DFT code (14 atoms): 19 s on 16 vCPUs (Intel Xeon)."]}